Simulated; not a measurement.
{"material": "P6₃/mcm Ti₅Si₃(10-10) on C2/c BiVO₄(010)", "family": "metals on semiconductors and insulators", "design": {"substrate": "BiVO4", "film": "Ti5Si3", "fit": 1}, "method": "One abrupt interface between two stoichiometric slabs in vacuum, at 0 K, with the film strained to the substrate. Indices are on the axes of each space group's standard setting. Each crystal was relaxed beforehand in r²SCAN+rVV10 in VASP. The learned potential PET-MAD ranked its faces and endings, and with D3 chose the arrangement, and but for magnetic metals and some other magnets set the film's thinning and inner displacements and each slab's far face, which DFT holds as they are. r²SCAN+rVV10 in our DFT code (PAW, 480 eV, dipole correction) relaxed up to 6 Å on each side of the interface, and the same atoms of each slab alone, for up to three pairs of endings. The values are those of the pair with the highest work of separation less the cost of its two cuts, which is the potential's less what the bare slabs gain in DFT. Band edges are those of the unstrained bulk crystals in HSE06, plus any spin–orbit shift, lined up by the atoms' potentials in each slab's middle, and followed to the interface along any field there. The spin–orbit shifts of BiVO₄ are HSE06's own, on that build. They're how far the whole zone's edges move, against the mean potential, when the coupling is turned on.", "check_against_measurements": {"summary": "The barriers were compared with published measurements on 249 pairs, whatever face was measured and with a pair's two barriers related by its measured gap, and were 0.45 eV off for electrons and 0.53 for holes (root mean square), with the largest misses on wide gaps. Their differences between two substrates under one metal beat predicting none, though for electrons only narrowly without the gaps of over 5 eV, but those between two metals on one substrate didn't: they were 0.44 eV off against 0.38, though 70% of those measured at 0.2 eV or more had the right sign. The works were compared with those of 62 pairs, mostly from liquid drops on ceramics or glass and then raised by 28% (the median by which the solid metals' calculated surface energies exceed their liquids' measured surface tensions), and were 0.76 J/m² too high on average, most of all on nitrides, SiC and diamond, and their differences were worse than predicting none (1.04 against 0.54 J/m²). The dipole is unchecked. Where two metals' barriers were calculated to differ by 0.65 eV or more, the measured difference was typically a third of that, so a ranking of metals is the calculation's, and may not hold in real contacts. The 25 electron barriers that were calculated at 0.6 eV or less, with 1.5 eV or more for holes, were 0.5 eV too low on average. About a fifth of the library was added after this comparison: most of its magnets, ordered alloys and semimetals, every crystal of over 24 atoms, and those with Pr, Nd or a noble gas. Eleven electron barriers with those metals, seven of them Cr's, were then 0.77 eV off, or 0.43 without Cr on BN, which was 2.2 eV too low. Three more were stopped unfinished.", "properties": {"electron barrier": {"bar": "missed, with an error in a change of substrate of 0.63 eV, against a bar of 0.40 and 1.31 for predicting no change", "least_change_taken_as_resolved": "0.65 eV"}, "hole barrier": {"bar": "missed, with an error in a change of substrate of 0.80 eV, against a bar of 0.40 and 1.71 for predicting no change", "least_change_taken_as_resolved": "0.8 eV"}}, "failed": {"a barrier's change between two metals on one substrate": "an error of 0.44 eV, against a bar of 0.40 and 0.38 for predicting no change", "work of separation": "an error in a change of 1.04 J/m², against a bar of 0.45 and 0.54 for predicting no change"}}, "known_limit": "Against measurements of liquid metals on crystals with a gap, this method's works of separation did worse than predicting no change. They are those of ideal, clean faces, and can be many times the measured ones, above all on diamond, SiC and nitrides. Our DFT code often warns that a k-mesh, which is shifted off Γ, lacks the crystal's symmetry. For 107 bulk crystals with that warning, the HSE06 gaps were within 0.1 eV of VASP's. Its effect on the slabs is untested.", "warnings": ["Nothing tests how far the two crystals would react in time, or whether this interface could be grown. Other faces, endings or oxygen contents can give very different values."], "caution": "Some of these results are doubtful; see the notes after them.", "substrate": {"formula": "BiVO4", "space_group": "C2/c", "lattice_lengths_A": [7.231, 11.564, 5.11], "face": "(010)", "cells_in_the_ending": 1, "outer_planes_before_relaxing": "O₂, BiV at 0.9 Å, O₂ at 1.8 Å, O₂ at 2.9 Å", "on_the_relaxed_bare_face": "each element's outermost atom lies at a depth of 0.0 Å for O, 1.0 Å for V and 1.0 Å for Bi", "hse06_gap_eV": 3.01, "r2scan_rvv10_gap_without_spin_orbit_coupling_eV": 2.34, "spin_orbit_coupling_included": true, "bare_ionisation_energy_eV": 7.88, "bare_electron_affinity_eV": 4.87}, "film": {"formula": "Ti5Si3", "space_group": "P6_3/mcm", "lattice_lengths_A": [7.44, 7.44, 5.104], "face": "(10-10)", "cells_in_the_ending": 1, "outer_planes_before_relaxing": "Ti₂, Ti₂ at 0.5 Å, Si₂ at 0.9 Å, Si₂ at 2.3 Å", "on_the_relaxed_bare_face": "each element's outermost atom lies at a depth of 0.0 Å for Ti and 0.4 Å for Si", "note": "The lattice lengths are the unstrained crystal's, and the bare levels the strained film's.", "bare_work_function_eV": 3.68}, "fit": "2 cells of Ti₅Si₃(10-10) on 3 of BiVO₄(010), with [0001] along [101], in 78.5 Å² and 208 atoms; the film is strained by +3.0% and +0.3% in the plane and −1.1% along its normal", "values": {"electron_barrier_eV": 0.22, "hole_barrier_eV": 2.79, "work_of_separation_J_per_m2": 3.12, "shortest_distance_across_A": 1.95, "interface_dipole_eV": -1.41}, "standard_errors": {"work_of_separation_J_per_m2": 0.07, "electron_barrier_eV": 0.23, "hole_barrier_eV": 0.23, "interface_dipole_eV": 0.23, "shortest_distance_across_A": 0.02}, "definitions": {"electron_barrier_eV": "The substrate's conduction edge less the Fermi level.", "hole_barrier_eV": "The Fermi level less the substrate's valence edge.", "work_of_separation_J_per_m2": "The energy to part the interface into two relaxed slabs, with the film still strained.", "shortest_distance_across_A": "The shortest distance between an atom of the substrate and one of the film.", "interface_dipole_eV": "How far joining raises the film's levels against the substrate's, from where a common vacuum level puts them.", "standard_errors": "Rough allowances for tied endings, a field in a slab, charge in r²SCAN's bands or a semimetal's gap on the k-mesh. They aren't statistical, and leave out the method's own error."}, "search": ["the learned potential PET-MAD, with D3's dispersion, relaxed 48 placings of 6 pairs of endings, and has a work of separation of 3.18 J/m² for this one", "BiVO₄ ends, before relaxing and in one cell of its face, in O₂, BiV at 0.9 Å, O₂ at 1.8 Å, O₂ at 2.9 Å", "Ti₅Si₃ ends, before relaxing and in one cell of its face, in Ti₂, Ti₂ at 0.5 Å, Si₂ at 0.9 Å, Si₂ at 2.3 Å"], "other_endings": ["in the same DFT with BiVO₄ ending in another arrangement of the same planes, which ranks 0.15 J/m² behind: electron barrier 0.00 eV, hole barrier 3.01 eV, dipole −1.20 eV and work of separation 2.98 J/m², with a bare ionisation energy of 7.89 eV for BiVO₄ and Ti–O nearest across (its joined cell's furthest atom, of O, moved 1.98 Å; less sure, for charge in r²SCAN's own bands, a negative barrier and a rearranged joined cell)", "in the same DFT with Ti₅Si₃ ending in Si₂, Ti₂ at 0.4 Å, Ti₂ at 0.9 Å, Ti₂Si₂ at 2.5 Å, which ranks 1.14 J/m² behind: electron barrier 0.26 eV, hole barrier 2.75 eV, dipole −0.45 eV and work of separation 2.02 J/m², with a bare work function of 4.68 eV for Ti₅Si₃ and Si–O nearest across (its joined cell's furthest atom, of O, moved 1.25 Å; less sure, for charge in r²SCAN's own bands and a rearranged joined cell)", "another pair of endings ties with the first, in this ranking or in the potential's alone, so its values could have come first"], "bonding": "shortest distance across 1.95 Å (Ti–O, the film's atom first); contacts within 1.17 times their covalent radii and 0.7 Å of both atoms' shortest: Ti–O 20.4 per nm² at 1.95–2.60 Å, Si–V 1.3 per nm² at 2.60 Å, Si–Bi 1.3 per nm² at 2.90 Å", "structure": {"cell_A": [[0.002, 5.118, 0.0], [-15.331, 0.0, 0.0], [0.0, 0.0, 48.0]], "symbols": "O O Bi V O O O O V Bi O O O O Bi V O O O O V Bi O O O O Bi V O O O O V Bi O O O O Bi V O O O O V Bi O O O O Bi V O O O O V Bi O O O O Bi V O O O O V Bi O O O O Bi V O O O O V Bi O O O O Bi V O O O O V Bi O O O O Bi V O O O O V Bi O O O O Bi V O O O O V Bi O O O O Bi V O O O O V Bi O O O O Bi V O O O O V Bi O O Ti Ti Si Si Ti Ti Ti Ti Si Si Si Si Ti Ti Ti Ti Ti Ti Si Si Ti Ti Ti Ti Si Si Si Si Ti Ti Ti Ti Ti Ti Si Si Ti Ti Ti Ti Si Si Si Si Ti Ti Ti Ti Ti Ti Si Si Ti Ti Ti Ti Si Si Si Si Ti Ti Ti Ti", "substrate_atoms": 144, "positions_from_the_learned_potential_A": [[-8.2, 1.14, 6.76], [-9.7, 3.98, 6.77], [-6.38, 2.56, 7.74], [-8.95, 0.0, 7.71], [-10.26, 0.83, 8.61], [-7.61, 4.29, 8.59], [-7.64, 1.8, 9.55], [-10.24, 3.32, 9.55], [-8.94, 2.56, 10.45], [-6.38, 5.12, 10.45], [-9.63, 1.33, 11.39], [-8.26, 3.79, 11.39], [-5.67, 3.83, 12.5], [-7.1, 1.29, 12.5], [-8.94, 0.0, 13.41], [-6.39, 2.56, 13.42], [-7.66, 3.28, 14.33], [-5.11, 1.84, 14.33], [-5.11, 4.39, 15.37], [-7.66, 0.72, 15.37], [-6.39, 5.12, 16.29], [-8.94, 2.56, 16.29], [-7.1, 3.85, 17.21], [-5.67, 1.27, 17.21], [-8.23, 1.27, 18.28], [-9.65, 3.85, 18.28], [-6.39, 2.56, 19.19], [-8.94, 0.0, 19.2], [-10.22, 0.72, 20.12], [-7.66, 4.39, 20.12], [-7.67, 1.84, 21.15], [-10.22, 3.28, 21.15], [-8.94, 2.56, 22.07], [-6.39, 5.12, 22.08], [-9.66, 1.29, 22.99], [-8.23, 3.83, 22.99], [-5.76, 3.85, 24.16], [-7.09, 1.3, 24.16], [-8.88, 5.08, 24.84], [-6.36, 2.56, 25.1], [-7.59, 3.29, 26.1], [-4.98, 1.91, 25.93], [-5.12, 5.02, 29.1], [-7.4, 0.84, 27.2], [-6.89, 0.49, 28.81], [-8.98, 2.4, 27.66], [-8.21, 4.18, 29.04], [-6.02, 2.33, 29.31], [-3.09, 1.14, 6.76], [-4.59, 3.98, 6.77], [-1.27, 2.56, 7.74], [-3.83, 0.0, 7.71], [-5.15, 0.83, 8.61], [-2.5, 4.29, 8.59], [-2.53, 1.8, 9.55], [-5.13, 3.32, 9.55], [-3.83, 2.56, 10.45], [-1.27, 5.12, 10.45], [-4.52, 1.33, 11.39], [-3.15, 3.79, 11.39], [-0.56, 3.83, 12.5], [-1.99, 1.29, 12.5], [-3.83, 0.0, 13.41], [-1.28, 2.56, 13.42], [-2.55, 3.28, 14.33], [0.0, 1.84, 14.33], [0.0, 4.39, 15.37], [-2.55, 0.72, 15.37], [-1.28, 5.12, 16.29], [-3.83, 2.56, 16.29], [-1.99, 3.85, 17.21], [-0.56, 1.27, 17.21], [-3.12, 1.27, 18.28], [-4.54, 3.85, 18.28], [-1.28, 2.56, 19.19], [-3.83, 0.0, 19.2], [-5.11, 0.72, 20.12], [-2.55, 4.39, 20.12], [-2.55, 1.84, 21.15], [-5.11, 3.28, 21.15], [-3.83, 2.56, 22.07], [-1.28, 5.12, 22.08], [-4.55, 1.29, 22.99], [-3.12, 3.83, 22.99], [-0.5, 3.87, 24.03], [-2.13, 1.37, 24.13], [-3.82, 0.16, 24.92], [-1.23, 2.62, 24.96], [-2.14, 3.49, 26.13], [-15.29, 1.76, 25.77], [-15.05, 4.44, 26.99], [-2.72, 0.75, 26.93], [-1.28, 4.94, 27.53], [-3.62, 2.44, 28.05], [-1.66, 3.71, 28.83], [-0.92, 1.15, 28.79], [-13.31, 1.14, 6.76], [-14.81, 3.98, 6.77], [-11.49, 2.56, 7.74], [-14.06, 0.0, 7.71], [-0.04, 0.83, 8.61], [-12.72, 4.29, 8.59], [-12.75, 1.8, 9.55], [-0.02, 3.32, 9.55], [-14.05, 2.56, 10.45], [-11.49, 5.12, 10.45], [-14.74, 1.33, 11.39], [-13.37, 3.79, 11.39], [-10.78, 3.83, 12.5], [-12.21, 1.29, 12.5], [-14.05, 0.0, 13.41], [-11.5, 2.56, 13.42], [-12.77, 3.28, 14.33], [-10.22, 1.84, 14.33], [-10.22, 4.39, 15.37], [-12.78, 0.72, 15.37], [-11.5, 5.12, 16.29], [-14.05, 2.56, 16.29], [-12.21, 3.85, 17.21], [-10.79, 1.27, 17.21], [-13.34, 1.27, 18.28], [-14.77, 3.85, 18.28], [-11.5, 2.56, 19.19], [-14.05, 0.0, 19.2], [-15.33, 0.72, 20.12], [-12.77, 4.39, 20.12], [-12.78, 1.84, 21.15], [-15.33, 3.28, 21.15], [-14.05, 2.56, 22.07], [-11.5, 5.12, 22.08], [-14.77, 1.29, 22.99], [-13.34, 3.83, 22.99], [-10.77, 3.92, 24.07], [-12.28, 1.4, 24.03], [-14.01, 5.11, 24.87], [-11.44, 2.58, 24.93], [-12.52, 3.34, 26.13], [-10.12, 1.82, 25.67], [-10.16, 4.48, 27.02], [-12.7, 0.71, 26.93], [-11.71, 4.56, 27.66], [-14.03, 2.3, 27.68], [-12.23, 3.09, 28.8], [-11.3, 0.32, 29.29], [-6.57, 0.12, 41.19], [-3.18, 2.68, 41.19], [-3.97, 0.12, 41.23], [-5.78, 2.68, 41.24], [-1.99, 0.12, 39.67], [-7.75, 2.68, 39.67], [-4.88, 1.4, 39.12], [-4.87, 3.96, 39.12], [-2.55, 2.68, 38.78], [-7.2, 0.12, 38.78], [-3.35, 0.12, 37.4], [-6.39, 2.68, 37.4], [-1.04, 1.4, 37.04], [-1.04, 3.96, 37.04], [-3.94, 2.68, 36.49], [-5.8, 0.11, 36.49], [-2.86, 0.1, 34.91], [-6.88, 2.68, 34.97], [-7.85, 0.12, 34.96], [-1.86, 2.66, 34.9], [-5.71, 0.09, 33.51], [-3.96, 2.62, 33.44], [-8.72, 1.42, 32.91], [-8.72, 3.97, 32.88], [-6.38, 2.63, 32.55], [-3.37, 0.05, 32.41], [-7.12, 0.15, 31.41], [-2.74, 2.66, 31.2], [-4.88, 1.31, 30.67], [-5.02, 3.89, 30.68], [-7.68, 2.71, 30.35], [-1.95, 0.11, 30.17], [-14.23, 0.12, 41.19], [-10.85, 2.68, 41.19], [-11.64, 0.12, 41.23], [-13.44, 2.68, 41.24], [-9.66, 0.12, 39.67], [-0.09, 2.68, 39.67], [-12.54, 1.4, 39.12], [-12.54, 3.96, 39.12], [-10.21, 2.68, 38.78], [-14.87, 0.12, 38.78], [-11.02, 0.12, 37.4], [-14.06, 2.68, 37.4], [-8.7, 1.4, 37.04], [-8.7, 3.96, 37.04], [-11.61, 2.68, 36.49], [-13.47, 0.11, 36.49], [-10.58, 0.14, 34.92], [-14.48, 2.68, 34.85], [-0.17, 0.12, 34.89], [-9.6, 2.7, 34.95], [-13.46, 0.14, 33.32], [-11.63, 2.72, 33.35], [-1.02, 1.38, 32.71], [-1.02, 3.94, 32.72], [-14.02, 2.71, 32.28], [-11.02, 0.18, 32.45], [-14.71, 0.11, 31.03], [-10.16, 2.71, 31.16], [-12.42, 1.49, 30.52], [-12.39, 4.05, 30.55], [-0.4, 2.59, 30.11], [-9.48, 0.14, 30.24]], "relaxed_positions_A": [[-8.2, 1.14, 6.76], [-9.7, 3.98, 6.77], [-6.38, 2.56, 7.74], [-8.95, 0.0, 7.71], [-10.26, 0.83, 8.61], [-7.61, 4.29, 8.59], [-7.64, 1.8, 9.55], [-10.24, 3.32, 9.55], [-8.94, 2.56, 10.45], [-6.38, 5.12, 10.45], [-9.63, 1.33, 11.39], [-8.26, 3.79, 11.39], [-5.67, 3.83, 12.5], [-7.1, 1.29, 12.5], [-8.94, 0.0, 13.41], [-6.39, 2.56, 13.42], [-7.66, 3.28, 14.33], [-5.11, 1.84, 14.33], [-5.11, 4.39, 15.37], [-7.66, 0.72, 15.37], [-6.39, 5.12, 16.29], [-8.94, 2.56, 16.29], [-7.1, 3.85, 17.21], [-5.67, 1.27, 17.21], [-8.23, 1.27, 18.28], [-9.65, 3.85, 18.28], [-6.39, 2.56, 19.19], [-8.94, 0.0, 19.2], [-10.22, 0.72, 20.12], [-7.66, 4.39, 20.12], [-7.67, 1.84, 21.15], [-10.22, 3.28, 21.15], [-8.94, 2.56, 22.07], [-6.39, 5.12, 22.08], [-9.66, 1.29, 22.99], [-8.23, 3.83, 22.99], [-5.69, 3.77, 23.95], [-7.11, 1.18, 24.17], [-8.78, 5.02, 24.99], [-6.31, 2.56, 24.96], [-7.42, 3.33, 25.96], [-4.96, 1.91, 25.84], [-5.65, 4.91, 29.38], [-7.82, 0.69, 27.42], [-7.38, 0.02, 29.02], [-9.58, 1.77, 28.12], [-8.6, 3.69, 29.21], [-6.05, 2.35, 29.64], [-3.09, 1.14, 6.76], [-4.59, 3.98, 6.77], [-1.27, 2.56, 7.74], [-3.83, 0.0, 7.71], [-5.15, 0.83, 8.61], [-2.5, 4.29, 8.59], [-2.53, 1.8, 9.55], [-5.13, 3.32, 9.55], [-3.83, 2.56, 10.45], [-1.27, 5.12, 10.45], [-4.52, 1.33, 11.39], [-3.15, 3.79, 11.39], [-0.56, 3.83, 12.5], [-1.99, 1.29, 12.5], [-3.83, 0.0, 13.41], [-1.28, 2.56, 13.42], [-2.55, 3.28, 14.33], [0.0, 1.84, 14.33], [0.0, 4.39, 15.37], [-2.55, 0.72, 15.37], [-1.28, 5.12, 16.29], [-3.83, 2.56, 16.29], [-1.99, 3.85, 17.21], [-0.56, 1.27, 17.21], [-3.12, 1.27, 18.28], [-4.54, 3.85, 18.28], [-1.28, 2.56, 19.19], [-3.83, 0.0, 19.2], [-5.11, 0.72, 20.12], [-2.55, 4.39, 20.12], [-2.55, 1.84, 21.15], [-5.11, 3.28, 21.15], [-3.83, 2.56, 22.07], [-1.28, 5.12, 22.08], [-4.55, 1.29, 22.99], [-3.12, 3.83, 22.99], [-0.62, 4.0, 24.06], [-2.08, 1.37, 24.21], [-3.82, 0.23, 24.98], [-1.1, 2.62, 24.98], [-1.87, 3.21, 26.36], [-14.95, 1.98, 25.53], [-15.29, 4.98, 27.13], [-2.85, 0.42, 27.0], [-1.54, 4.66, 27.69], [-3.86, 2.36, 28.7], [-1.57, 3.4, 29.07], [-1.35, 0.81, 29.12], [-13.31, 1.14, 6.76], [-14.81, 3.98, 6.77], [-11.49, 2.56, 7.74], [-14.06, 0.0, 7.71], [-0.04, 0.83, 8.61], [-12.72, 4.29, 8.59], [-12.75, 1.8, 9.55], [-0.02, 3.32, 9.55], [-14.05, 2.56, 10.45], [-11.49, 5.12, 10.45], [-14.74, 1.33, 11.39], [-13.37, 3.79, 11.39], [-10.78, 3.83, 12.5], [-12.21, 1.29, 12.5], [-14.05, 0.0, 13.41], [-11.5, 2.56, 13.42], [-12.77, 3.28, 14.33], [-10.22, 1.84, 14.33], [-10.22, 4.39, 15.37], [-12.78, 0.72, 15.37], [-11.5, 5.12, 16.29], [-14.05, 2.56, 16.29], [-12.21, 3.85, 17.21], [-10.79, 1.27, 17.21], [-13.34, 1.27, 18.28], [-14.77, 3.85, 18.28], [-11.5, 2.56, 19.19], [-14.05, 0.0, 19.2], [-15.33, 0.72, 20.12], [-12.77, 4.39, 20.12], [-12.78, 1.84, 21.15], [-15.33, 3.28, 21.15], [-14.05, 2.56, 22.07], [-11.5, 5.12, 22.08], [-14.77, 1.29, 22.99], [-13.34, 3.83, 22.99], [-10.76, 3.89, 24.02], [-12.27, 1.31, 24.08], [-14.0, 5.16, 24.94], [-11.36, 2.54, 24.91], [-12.35, 3.25, 26.16], [-10.02, 1.85, 25.66], [-10.32, 4.59, 27.29], [-12.81, 0.57, 27.04], [-11.91, 4.31, 27.7], [-14.29, 1.85, 28.03], [-12.48, 2.87, 28.87], [-11.66, 0.0, 29.5], [-6.91, -0.23, 41.49], [-3.53, 2.33, 41.49], [-4.32, -0.23, 41.54], [-6.13, 2.33, 41.54], [-2.34, -0.24, 39.98], [-8.1, 2.32, 39.98], [-5.22, 1.04, 39.42], [-5.22, 3.6, 39.42], [-2.9, 2.32, 39.09], [-7.55, -0.24, 39.09], [-3.7, -0.23, 37.7], [-6.74, 2.32, 37.7], [-1.39, 1.04, 37.34], [-1.39, 3.6, 37.34], [-4.29, 2.33, 36.79], [-6.15, -0.24, 36.79], [-3.21, -0.25, 35.2], [-7.24, 2.32, 35.25], [-8.21, -0.25, 35.24], [-2.21, 2.3, 35.19], [-6.09, -0.23, 33.78], [-4.3, 2.32, 33.69], [-9.09, 1.06, 33.15], [-9.07, 3.61, 33.11], [-6.73, 2.29, 32.81], [-3.71, -0.24, 32.67], [-7.51, -0.14, 31.61], [-3.05, 2.33, 31.48], [-5.31, 1.04, 30.95], [-5.34, 3.64, 30.98], [-7.95, 2.35, 30.54], [-2.24, -0.31, 30.43], [-14.58, -0.23, 41.49], [-11.2, 2.33, 41.49], [-11.98, -0.23, 41.54], [-13.79, 2.33, 41.54], [-10.0, -0.24, 39.98], [-0.44, 2.32, 39.98], [-12.89, 1.04, 39.42], [-12.89, 3.6, 39.42], [-10.56, 2.32, 39.09], [-15.22, -0.24, 39.09], [-11.37, -0.23, 37.7], [-14.41, 2.32, 37.7], [-9.05, 1.04, 37.34], [-9.05, 3.6, 37.34], [-11.95, 2.33, 36.79], [-13.82, -0.24, 36.79], [-10.93, -0.21, 35.19], [-14.83, 2.33, 35.14], [-0.52, -0.23, 35.19], [-9.93, 2.35, 35.24], [-13.8, -0.21, 33.63], [-11.97, 2.36, 33.65], [-1.33, 1.02, 32.98], [-1.38, 3.59, 33.02], [-14.35, 2.41, 32.56], [-11.39, -0.19, 32.68], [-15.03, -0.37, 31.36], [-10.53, 2.32, 31.41], [-12.84, 1.09, 30.73], [-12.68, 3.65, 30.72], [-0.65, 2.2, 30.39], [-9.91, -0.3, 30.46]], "largest_force_eV_per_A": 0.068}, "notes_on_the_results": {"warnings": ["The Fermi level has reached r²SCAN's own conduction band, whose carriers hold it back, so the barriers are less sure. The edges are read just behind the relaxed atoms.", "The joined cell has rearranged, moving an atom of O in BiVO₄ by 2.6 Å, and another search could end elsewhere.", "The crystals have begun to react or mix, and the values include that. These atoms have lost at least half of their shortest bonds to their own crystal, and are bonded to the other: 1 O of BiVO₄ (from V to Ti).", "The comparison with measurements had no search of the whole zone, and took every spin–orbit shift from r²SCAN, so it doesn't test how the edges of BiVO₄ are found here."]}, "run_times": ["structure search with the learned potential PET-MAD and D3 (208 atoms): 700 s on 16 vCPUs (AMD EPYC).", "r²SCAN+rVV10 potentials and edges of a bulk crystal in our DFT code (12 atoms): 7 s on 16 vCPUs (AMD EPYC).", "HSE06 band edges of a bulk crystal in our DFT code (12 atoms): 14 s on 16 vCPUs (AMD EPYC).", "r²SCAN+rVV10 relaxation of a slab in our DFT code, 9 runs (64 to 208 atoms): 113 to 3,323 s each on 16 vCPUs (AMD EPYC, Intel Xeon).", "r²SCAN+rVV10 single point of a slab in our DFT code, 7 runs (64 to 208 atoms): 31 to 634 s each on 16 vCPUs (AMD EPYC, Intel Xeon).", "HSE06 band edges of BiVO₄, at listed points and over the zone, in our DFT code (12 atoms): 19 s on 16 vCPUs (AMD EPYC).", "HSE06 band edges of BiVO₄ over the zone, without and with spin–orbit coupling, each started from r²SCAN, in our DFT code (12 atoms): 292 s on 16 vCPUs (Intel Xeon)."]}